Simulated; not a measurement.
{"formula": "KYGe2O6", "space_group": "C2/c", "property": "orbital make-up of the electronic states", "method": {"name": "r²SCAN, with Löwdin's projections of the states", "program": "our DFT code", "known_error": "In our tests on 61 crystals, our DFT code and VASP agreed within 0.05 eV on a centre and 1 point on a share nine times in ten, but another choice of orbitals often changes a share by 10 to 60% of itself, and typically moves a centre by 0.1 eV, or by 0.3 for an early metal's d and 0.7 for a metal's p."}, "notes": ["Our DFT code projects the states on free atoms' orbitals, made orthogonal by Löwdin's method, and our own script averages over energy, so counts and shares are approximate.", "A shell's centre is the mean energy of the middle 80% of its filled states, over all its element's atoms, and its marks are the means around their 10% and 90% points. Its count includes its share of the bonds, so a formally empty shell has one too.", "What a shell has below the lowest energy that is counted, as in the 2s bands of N, O and F, is left out, so its count can be short.", "Energies are from the valence-band top, and states are counted down to −12 eV, or −17 for K 3p and Ge 4s. A shell may have gaps between its marks, so its centre is a mean and needn't be a level. Weight in a distant band can pull a mark far out, and the centre too.", "The shares of the highest filled and the lowest empty state are means over any states that are degenerate with them. Those within 0.3 eV can differ, since a flatter band nearby can outweigh that state.", "The d shell of Y is wide enough to take in part of the neighbours' states, so its weight in the filled states can be too high.", "The remaining notes are on the crystal's structure and ground state.", "The gap in r²SCAN is typically 20 to 30% too narrow, by our tests."], "caution": "Some of these results are doubtful; see the notes after them.", "structure": {"cell": {"a": 10.56, "b": 9.883, "c": 5.676, "beta": 103.87}, "sites": [["K", "4e", 0, 0.1803, 0.25], ["Y", "4e", 0, 0.6093, 0.25], ["Ge", "8f", 0.2167, 0.0864, 0.7822], ["O", "8f", 0.1136, 0.4281, 0.1376], ["O", "8f", 0.1483, 0.2435, 0.7145], ["O", "8f", 0.1531, 0.0159, 0.0197]], "relaxed_in": "r²SCAN", "starting_structure": "a guess, made by putting other elements into another crystal's structure, and relaxing or resizing it with learned potentials"}, "values": {"filled_shells": {"K 3p": {"electrons_per_atom": 6.0, "centre_eV": -10.78, "lower_mark_eV": -10.8, "upper_mark_eV": -10.7}, "Y 4d": {"electrons_per_atom": 1.2, "centre_eV": -2.28, "lower_mark_eV": -4.6, "upper_mark_eV": -0.6}, "Ge 4s": {"electrons_per_atom": 0.6, "centre_eV": -6.85, "lower_mark_eV": -10.7, "upper_mark_eV": -4.8}, "Ge 4p": {"electrons_per_atom": 1.0, "centre_eV": -3.57, "lower_mark_eV": -5.4, "upper_mark_eV": -1.7}, "O 2p": {"electrons_per_atom": 5.0, "centre_eV": -1.78, "lower_mark_eV": -4.9, "upper_mark_eV": -0.3}}, "shares_within_0.3_eV_of_the_valence_band_top_percent": {"O 2p": 96, "Y 4d": 2, "Ge 4p": 1, "the rest": 2}, "shares_within_0.3_eV_of_the_conduction_band_bottom_percent": {"Ge 4s": 24, "O 2p": 13, "Y 4d": 3, "Ge 4p": 2, "the rest": 58}, "shares_of_the_highest_filled_state_percent": {"O 2p": 97, "Y 4d": 1, "the rest": 2}, "shares_of_the_lowest_empty_state_percent": {"Ge 4s": 23, "O 2p": 11, "Y 4d": 2, "Ge 4p": 1, "the rest": 63}}, "ground_state": {"method": "r²SCAN", "program": "our DFT code", "energy_above_hull_meV_per_atom": 0, "magnetic_order": "none"}, "notes_on_the_results": {"notes": ["The highest energy at which K 3p holds most of the states is −10.70 eV, and the next band begins 2.55 eV above that.", "The rest of the states lies in shells that aren't named, such as most elements' outer s, or in no orbital, as between the atoms. At the conduction-band bottom it is so large that the named shells are a poor description. Most metals' empty p shells aren't projected on, so their neighbours' counts and shares take in part of that weight."]}, "run_times": {"this_property": ["Our DFT code, r²SCAN single point with density of states (20 atoms, 80 k-points, 640-point k-mesh for the density of states): 44 s on 16 vCPUs (Intel Xeon)."]}}